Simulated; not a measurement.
{"material": "Pm-3m KMgF₃(100) on P-4m2 AlInP₂(001) [zincblende (100)]", "family": "junctions of semiconductors and insulators", "design": {"substrate": "AlInP2", "film": "KMgF3", "fit": 1}, "method": "One abrupt interface between two stoichiometric slabs in vacuum, at 0 K, with the film strained to the substrate. Indices are on the axes of each space group's standard setting. Each crystal was relaxed beforehand in r²SCAN+rVV10 in VASP. The learned potential PET-MAD ranked its faces and endings, and with D3 chose the arrangement, and but for magnetic metals and some other magnets set the film's thinning and inner displacements and each slab's far face, which DFT holds as they are. r²SCAN+rVV10 in our DFT code (PAW, 480 eV, dipole correction) relaxed up to 6 Å on each side of the interface, and the same atoms of each slab alone, for up to three pairs of endings. The values are those of the pair with the highest work of separation less the cost of its two cuts, which is the potential's less what the bare slabs gain in DFT. Band edges are those of the unstrained bulk crystals in HSE06, plus any spin–orbit shift from r²SCAN in VASP, lined up by the atoms' potentials in each slab's middle, and followed to the interface along any field there.", "check_against_measurements": {"summary": "The valence offsets were compared with published measurements on 103 pairs, whatever face was measured, and the conduction offsets on 40, many of them derived from measured gaps. They were 0.91 and 0.93 eV off (root mean square). Half of the valence offsets were within 0.38 eV, but 19 missed by over 1 eV, and the worst by 3.9 eV. Sorted afterwards, those with a face that is said to be made neutral by a partly filled plane, or with a warning of a field, did no better than predicting no change, and those with a gap of over 6 eV were about 1.2 eV off. The work and the dipole are unchecked. About a fifth of the library was added after this comparison: most of its magnets, ordered alloys and semimetals, every crystal of over 24 atoms, and those with Pr, Nd or a noble gas.", "properties": {"valence offset": {"bar": "missed, with a mean error in a change of 0.92 eV, against a bar of 0.35 and 1.76 for predicting no change", "least_change_taken_as_resolved": "0.95 eV"}, "conduction offset": {"bar": "missed, with a mean error in a change of 0.70 eV, against a bar of 0.35 and 1.42 for predicting no change", "least_change_taken_as_resolved": "0.95 eV"}}}, "warnings": ["Under this face, AlInP₂'s ordered cell has planes with unlike shares of In and Al, where a random alloy's are alike. So its bare levels and the values belong to this ordering and ending, and needn't be the alloy's.", "AlInP₂ is a small ordered cell, which stands for a crystal whose mixed atoms are usually disordered. Its gap and band edges may differ from a random one's by a few tenths of an eV.", "Nothing tests how far the two crystals would react in time, or whether this interface could be grown. Other faces, endings or oxygen contents can give very different values."], "caution": "Some of these results are doubtful; see the notes after them.", "substrate": {"formula": "AlInP2", "space_group": "P-4m2", "lattice_lengths_A": [4.0, 4.0, 5.688], "face": "(001)", "cells_in_the_ending": 2, "outer_planes_before_relaxing": "In, P₂ at 1.5 Å, Al₂ at 2.8 Å", "on_the_relaxed_bare_face": "each element's outermost atom lies at a depth of 0.0 Å for In, 0.4 Å for P and 1.7 Å for Al", "hse06_gap_eV": 2.19, "r2scan_rvv10_gap_without_spin_orbit_coupling_eV": 1.84, "spin_orbit_coupling_included": true, "bare_ionisation_energy_eV": 5.23, "bare_electron_affinity_eV": 3.05}, "film": {"formula": "KMgF3", "space_group": "Pm-3m", "lattice_lengths_A": [3.95, 3.95, 3.95], "face": "(100)", "cells_in_the_ending": 1, "outer_planes_before_relaxing": "MgF₂, KF at 2.0 Å", "on_the_relaxed_bare_face": "each element's outermost atom lies at a depth of 0.0 Å for F, 0.1 Å for Mg and 2.0 Å for K", "note": "The lattice lengths are the unstrained crystal's, and the bare levels the strained film's.", "hse06_gap_eV": 9.8, "r2scan_rvv10_gap_without_spin_orbit_coupling_eV": 8.41, "spin_orbit_coupling_included": false, "bare_ionisation_energy_eV": 9.35, "bare_electron_affinity_eV": -0.45}, "fit": "2 cells of KMgF₃(100) on 2 of AlInP₂(001), with [01-1] along [110], in 32.0 Å² and 82 atoms; the film is strained by +1.3% and +1.3% in the plane and −0.5% along its normal", "values": {"valence_offset_eV": -4.14, "conduction_offset_eV": 3.47, "work_of_separation_J_per_m2": 0.71, "shortest_distance_across_A": 2.24, "interface_dipole_eV": -0.02, "alignment": "straddling (type I), with the lower conduction edge in AlInP₂ and the higher valence edge in AlInP₂"}, "standard_errors": {}, "definitions": {"valence_offset_eV": "The film's valence edge less the substrate's.", "conduction_offset_eV": "The film's conduction edge less the substrate's.", "work_of_separation_J_per_m2": "The energy to part the interface into two relaxed slabs, with the film still strained.", "shortest_distance_across_A": "The shortest distance between an atom of the substrate and one of the film.", "interface_dipole_eV": "How far joining raises the film's levels against the substrate's, from where a common vacuum level puts them."}, "search": ["the learned potential PET-MAD, with D3's dispersion, relaxed 32 placings of 2 pairs of endings, and has a work of separation of 0.76 J/m² for this one", "AlInP₂(001) is made neutral by a partly filled outer plane, and ends, before relaxing and in 2 cells of its face, in In, P₂ at 1.5 Å, Al₂ at 2.8 Å", "KMgF₃ ends, before relaxing and in one cell of its face, in MgF₂, KF at 2.0 Å", "AlInP₂'s indices are on its ordered cell's axes, and its (001) is the (100) face of its parent zincblende"], "other_endings": ["in the same DFT with KMgF₃ ending in KF, MgF₂ at 2.0 Å, which ranks 0.22 J/m² behind: valence offset −4.52 eV, conduction offset +3.09 eV, dipole −1.60 eV and work of separation 0.48 J/m², with a bare ionisation energy of 8.16 eV for KMgF₃ and F–In nearest across (its joined cell's furthest atom, of In, moved 0.95 Å)"], "bonding": "shortest distance across 2.24 Å (F–In, the film's atom first); contacts within 1.17 times their covalent radii and 0.7 Å of both atoms' shortest: F–In 3.1 per nm² at 2.24 Å, Mg–P 6.3 per nm² at 2.87 Å", "structure": {"cell_A": [[4.0, 4.0, 0.0], [-4.0, 4.0, 0.0], [0.0, 0.0, 53.76]], "symbols": "In P P Al Al P P In In P P Al Al P P In In P P Al Al P P In In P P Al Al P P In K F Mg F F K F Mg F F K F Mg F F K F Mg F F K F Mg F F K F Mg F F K F Mg F F K F Mg F F K F Mg F F K F Mg F F", "substrate_atoms": 32, "positions_from_the_learned_potential_A": [[-0.0, 0.01, 6.55], [-0.0, 5.65, 6.85], [-0.0, 2.36, 6.85], [2.0, 2.0, 8.21], [2.0, 6.0, 8.21], [2.02, 4.0, 9.53], [-2.02, 4.0, 9.53], [0.0, 0.0, 11.08], [0.0, 4.0, 11.08], [-0.0, 6.0, 12.63], [0.0, 2.0, 12.63], [2.0, 2.0, 13.92], [2.0, 6.0, 13.92], [2.0, 4.0, 15.21], [-2.0, 4.0, 15.21], [0.0, 0.0, 16.76], [0.0, 4.0, 16.76], [-0.0, 6.0, 18.31], [0.0, 2.0, 18.31], [2.0, 2.0, 19.61], [2.0, 6.0, 19.61], [2.0, 4.0, 20.9], [-2.0, 4.0, 20.9], [-0.0, 8.0, 22.48], [-0.0, 4.0, 22.43], [-0.0, 5.96, 23.99], [-0.0, 2.03, 24.0], [-2.0, 6.0, 25.31], [2.0, 6.0, 25.31], [2.35, 4.0, 26.64], [-2.35, 4.0, 26.64], [-0.0, 3.99, 27.06], [0.0, 5.98, 47.12], [2.0, 3.98, 47.21], [2.0, 3.98, 45.25], [2.0, 5.98, 45.23], [0.0, 3.98, 45.23], [0.0, 5.98, 43.25], [2.0, 3.98, 43.26], [2.0, 3.98, 41.29], [2.0, 5.98, 41.29], [0.0, 3.98, 41.29], [0.0, 5.98, 39.33], [2.0, 3.98, 39.33], [2.0, 3.98, 37.36], [2.0, 5.98, 37.36], [0.0, 3.98, 37.36], [0.0, 5.98, 35.39], [2.0, 3.98, 35.39], [2.0, 3.98, 33.43], [2.0, 5.98, 33.42], [0.0, 3.98, 33.46], [0.0, 5.97, 31.45], [1.9, 3.98, 31.45], [2.1, 3.98, 29.5], [2.0, 5.98, 29.48], [0.0, 3.98, 29.27], [0.0, 1.98, 47.12], [-2.0, 3.98, 47.21], [-2.0, 3.98, 45.25], [-2.0, 5.98, 45.23], [0.0, 7.98, 45.23], [0.0, 1.98, 43.25], [-2.0, 3.98, 43.26], [-2.0, 3.98, 41.29], [-2.0, 5.98, 41.29], [0.0, 7.98, 41.29], [0.0, 1.98, 39.33], [-2.0, 3.98, 39.33], [-2.0, 3.98, 37.36], [-2.0, 5.98, 37.36], [0.0, 7.98, 37.36], [0.0, 1.98, 35.39], [-2.0, 3.98, 35.39], [-1.99, 3.98, 33.43], [-2.0, 5.98, 33.42], [0.0, 7.98, 33.38], [0.0, 1.99, 31.45], [-1.89, 3.98, 31.45], [-2.1, 3.98, 29.51], [-2.0, 5.98, 29.48], [0.0, 7.98, 29.68]], "relaxed_positions_A": [[-0.0, 0.01, 6.55], [-0.0, 5.65, 6.85], [-0.0, 2.36, 6.85], [2.0, 2.0, 8.21], [2.0, 6.0, 8.21], [2.02, 4.0, 9.53], [-2.02, 4.0, 9.53], [0.0, 0.0, 11.08], [0.0, 4.0, 11.08], [0.0, 6.0, 12.63], [0.0, 2.0, 12.63], [2.0, 2.0, 13.92], [2.0, 6.0, 13.92], [2.0, 4.0, 15.21], [-2.0, 4.0, 15.21], [0.0, 0.0, 16.76], [0.0, 4.0, 16.76], [0.0, 6.0, 18.31], [0.0, 2.0, 18.31], [2.0, 2.0, 19.61], [2.0, 6.0, 19.61], [2.0, 4.0, 20.9], [-2.0, 4.0, 20.9], [0.0, 8.0, 22.46], [0.0, 4.0, 22.43], [-0.0, 5.97, 23.99], [-0.0, 2.02, 23.99], [-2.0, 6.0, 25.3], [2.0, 6.0, 25.3], [2.35, 4.0, 26.65], [-2.35, 4.0, 26.65], [-0.0, 4.0, 27.07], [0.0, 5.98, 47.12], [2.0, 3.98, 47.21], [2.0, 3.98, 45.25], [2.0, 5.98, 45.23], [0.0, 3.98, 45.23], [-0.0, 5.98, 43.25], [2.0, 3.98, 43.27], [2.0, 3.98, 41.3], [2.0, 5.98, 41.3], [0.0, 3.98, 41.3], [0.0, 5.98, 39.33], [2.0, 3.98, 39.33], [2.0, 3.98, 37.36], [2.0, 5.98, 37.36], [0.0, 3.98, 37.36], [0.0, 5.98, 35.4], [2.0, 3.98, 35.4], [2.0, 3.98, 33.43], [2.0, 5.98, 33.43], [0.0, 3.98, 33.47], [0.0, 5.97, 31.45], [1.9, 3.98, 31.46], [2.1, 3.98, 29.51], [2.0, 5.98, 29.5], [0.0, 3.99, 29.31], [0.0, 1.98, 47.12], [-2.0, 3.98, 47.21], [-2.0, 3.98, 45.25], [-2.0, 5.98, 45.23], [0.0, 7.98, 45.23], [-0.0, 1.98, 43.25], [-2.0, 3.98, 43.27], [-2.0, 3.98, 41.3], [-2.0, 5.98, 41.3], [0.0, 7.98, 41.3], [0.0, 1.98, 39.33], [-2.0, 3.98, 39.33], [-2.0, 3.98, 37.36], [-2.0, 5.98, 37.36], [0.0, 7.98, 37.36], [0.0, 1.98, 35.4], [-2.0, 3.98, 35.4], [-1.99, 3.98, 33.43], [-2.0, 5.98, 33.43], [0.0, 7.98, 33.39], [0.0, 2.0, 31.45], [-1.9, 3.98, 31.46], [-2.1, 3.99, 29.51], [-2.0, 5.98, 29.5], [0.0, 7.98, 29.7]], "largest_force_eV_per_A": 0.076}, "notes_on_the_results": {"warnings": ["AlInP₂'s bare levels, and so the dipole, are those of its partly filled plane, and may be far from a real surface's. So may the line-up, where the crystals hardly bond."]}, "run_times": ["structure search with the learned potential PET-MAD and D3 (82 atoms): 226 s on 16 vCPUs (AMD EPYC).", "r²SCAN+rVV10 potentials and edges of a bulk crystal in our DFT code, 2 runs (4 to 5 atoms): 4 to 5 s each on 16 vCPUs (AMD EPYC).", "HSE06 band edges of a bulk crystal in our DFT code, 2 runs (4 to 5 atoms): 7 to 8 s each on 16 vCPUs (AMD EPYC, Intel Xeon).", "r²SCAN+rVV10 relaxation of a slab in our DFT code, 5 runs (32 to 82 atoms): 40 to 233 s each on 16 vCPUs (AMD EPYC).", "r²SCAN+rVV10 single point of a slab in our DFT code, 5 runs (32 to 82 atoms): 18 to 81 s each on 16 vCPUs (AMD EPYC, Intel Xeon)."]}